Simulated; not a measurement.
{"material": "amorphous Si₉₅Al₅ oxide", "family": "silicate, aluminate and oxynitride glasses", "design": {"Al": 5, "Mg": 0, "Sr": 0, "La": 0, "Y": 0, "Sc": 0, "Ta": 0, "Ti": 0, "nitrogen": 0}, "nominal_atomic_percent": {"Si": 31.93, "Al": 1.68, "O": 66.39}, "method": "One small cell of this glass, which a learned potential quenched from the melt. r²SCAN in the DFT code relaxed the atoms without spin, in a cell whose volume the potential had set, and HSE06 was run on the result. A gap lies between a cell's highest filled and lowest empty levels at Γ, so tail and defect states count. The formation energy is from the elements' crystals and O₂ and N₂ molecules, with no correction. The quench is many orders of magnitude faster than any real melt's, and the glass has no hydrogen or pores, so a deposited film may be denser or lighter. This composition may crystallise or unmix when it is really melted.", "check_against_measurements": "None of these values has been checked against measurements.", "atoms_in_the_cell": {"Al": 2, "O": 53, "Si": 25}, "shows_crystalline_order": false, "formation_energy_ev_per_atom": -2.94, "r2scan_gap_ev": 4.841, "hse06_gap_ev": 5.956, "relaxation": {"converged": true, "steps": 10, "energy_change_ev": -0.11, "largest_force_left_ev_per_angstrom": 0.017}, "structure_from_the_learned_potential": {"cubic_cell_side_angstrom": 10.612, "positions_angstrom": {"Al": [[6.349, 3.697, 3.461], [8.574, 6.988, 6.798]], "O": [[5.248, 4.058, 4.783], [3.364, 4.23, 6.672], [6.123, 7.082, 9.073], [0.971, 7.032, 3.86], [8.56, 6.68, 5.148], [1.065, 1.61, 9.562], [3.254, 5.853, 4.634], [5.682, 0.338, 10.585], [3.636, 0.095, 8.82], [3.179, 10.385, 6.157], [1.095, 3.866, 8.085], [2.133, 6.31, 7.542], [6.155, 2.799, 10.058], [8.187, 0.012, 6.75], [1.397, 0.86, 4.314], [6.344, 9.83, 4.923], [4.153, 8.304, 7.611], [0.163, 9.478, 3.226], [7.104, 2.111, 3.558], [7.095, 5.114, 10.528], [7.561, 10.157, 2.713], [0.612, 9.877, 6.253], [9.965, 7.806, 7.29], [1.566, 1.644, 6.884], [3.253, 1.45, 0.385], [7.871, 1.51, 1.076], [4.516, 4.895, 10.411], [2.533, 8.572, 2.574], [2.296, 5.664, 0.988], [0.325, 7.765, 1.272], [8.69, 7.077, 10.427], [6.749, 7.661, 3.552], [4.43, 7.115, 1.401], [3.303, 7.086, 9.707], [5.633, 10.429, 7.281], [1.036, 0.759, 1.597], [1.012, 4.987, 5.652], [9.565, 1.203, 3.136], [1.624, 8.731, 8.365], [6.901, 8.197, 6.903], [1.354, 3.233, 0.903], [9.758, 1.984, 7.81], [7.782, 0.894, 9.172], [5.168, 6.138, 6.561], [10.327, 5.256, 0.988], [5.653, 3.8, 1.865], [3.671, 9.442, 0.446], [1.316, 4.578, 3.113], [9.97, 10.094, 8.568], [5.017, 9.358, 2.713], [8.105, 5.92, 8.076], [7.447, 5.011, 3.505], [8.893, 6.905, 2.484]], "Si": [[1.874, 4.794, 7.015], [6.841, 9.836, 6.42], [0.722, 2.274, 8.122], [6.455, 9.226, 3.425], [1.653, 5.633, 4.3], [1.148, 4.684, 1.504], [7.995, 1.133, 2.669], [5.623, 7.305, 7.554], [4.087, 10.08, 7.435], [7.55, 6.287, 9.539], [3.674, 6.141, 0.344], [0.201, 9.089, 7.612], [2.686, 7.551, 8.346], [4.091, 0.217, 10.385], [1.68, 0.408, 5.851], [0.389, 0.46, 3.065], [0.978, 8.194, 2.715], [4.323, 5.035, 5.605], [5.862, 4.133, 0.332], [9.661, 6.749, 1.097], [7.909, 6.505, 3.704], [8.922, 0.623, 8.095], [3.93, 8.619, 1.802], [1.655, 1.735, 0.462], [6.892, 1.405, 10.409]]}}, "structure_relaxed_by_dft": {"cubic_cell_side_angstrom": 10.612, "positions_angstrom": {"Al": [[6.382, 3.715, 3.474], [8.645, 6.917, 6.764]], "O": [[5.241, 4.07, 4.775], [3.314, 4.203, 6.629], [6.138, 7.052, 9.064], [0.939, 7.037, 3.834], [8.627, 6.776, 5.097], [1.037, 1.633, 9.576], [3.206, 5.823, 4.616], [5.677, 0.362, 10.57], [3.617, 0.083, 8.815], [3.135, 10.33, 6.162], [1.058, 3.852, 8.06], [2.132, 6.285, 7.577], [6.153, 2.827, 10.041], [8.176, 10.558, 6.794], [1.372, 0.856, 4.333], [6.389, 9.846, 4.906], [4.134, 8.268, 7.665], [0.166, 9.485, 3.192], [7.126, 2.122, 3.576], [7.134, 5.119, 10.542], [7.568, 10.176, 2.682], [0.562, 9.873, 6.264], [9.983, 7.776, 7.343], [1.577, 1.61, 6.913], [3.263, 1.483, 0.348], [7.844, 1.555, 1.081], [4.541, 4.926, 10.429], [2.544, 8.57, 2.581], [2.364, 5.673, 1.15], [0.35, 7.769, 1.24], [8.743, 7.063, 10.358], [6.758, 7.668, 3.508], [4.481, 7.159, 1.399], [3.211, 7.073, 9.78], [5.599, 10.386, 7.268], [1.079, 0.788, 1.612], [0.953, 5.048, 5.677], [9.575, 1.215, 3.105], [1.635, 8.734, 8.354], [6.868, 8.161, 6.872], [1.407, 3.267, 0.898], [9.754, 1.949, 7.784], [7.784, 0.91, 9.181], [5.12, 6.123, 6.565], [10.368, 5.269, 0.958], [5.702, 3.813, 1.867], [3.659, 9.476, 0.466], [1.229, 4.556, 3.153], [9.974, 10.083, 8.604], [5.024, 9.41, 2.721], [8.104, 5.877, 8.032], [7.483, 5.031, 3.541], [8.907, 6.912, 2.431]], "Si": [[1.848, 4.787, 7.003], [6.826, 9.795, 6.413], [0.707, 2.261, 8.118], [6.478, 9.24, 3.403], [1.6, 5.638, 4.3], [1.154, 4.691, 1.541], [7.996, 1.154, 2.664], [5.62, 7.273, 7.551], [4.054, 10.041, 7.44], [7.58, 6.258, 9.51], [3.692, 6.149, 0.407], [0.193, 9.081, 7.635], [2.668, 7.524, 8.388], [4.09, 0.233, 10.376], [1.646, 0.388, 5.859], [0.388, 0.467, 3.056], [0.981, 8.192, 2.69], [4.285, 5.016, 5.58], [5.884, 4.149, 0.341], [9.688, 6.752, 1.056], [7.933, 6.528, 3.669], [8.916, 0.6, 8.113], [3.948, 8.64, 1.815], [1.669, 1.766, 0.462], [6.884, 1.437, 10.408]]}}, "run_times": ["a learned potential's quench at 7 K/ps in LAMMPS, 4 melts to a run, 4 runs (399 to 401 atoms): 2,878 to 3,019 s each on 4 vCPUs (Intel Xeon).", "a learned potential's quench of 6 small cells in LAMMPS (80 atoms): 178 s on 4 vCPUs (Intel Xeon).", "r²SCAN relaxation, 6 runs (80 atoms): 15 to 34 s each on 16 vCPUs (AMD EPYC).", "r²SCAN single point, 6 runs (80 atoms): 5 to 7 s each on 16 vCPUs (AMD EPYC).", "HSE06 single point, 6 runs (80 atoms): 11 to 37 s each on 16 vCPUs (AMD EPYC, Intel Xeon)."]}